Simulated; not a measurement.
{"formula": "Cs2Pd(SO4)2", "space_group": "P-1", "property": "effective masses", "method": {"name": "r²SCAN without spin–orbit coupling or phonons, as the bare bands' conductivity masses, averaged over each edge's carriers at 300 K", "program": "The DFT code and BoltzTraP2 26.3.1"}, "notes": ["A carrier's mass is the harmonic mean over directions.", "The distance to the next band is the least at one k-point, among the states within 0.1 eV of the edge.", "Values are capped at 50 mₑ. A heavier mass is only rough, and the interpolation's noise can make it far too light.", "Coordinates of k are in the reciprocal axes of the conventional cell.", "The remaining notes are on the crystal's structure and ground state.", "In our tests on compounds of Rh, Ir, Pd, Pt or Au with oxygen or a halogen, the gap in r²SCAN was typically 30 to 50% narrower than HSE06's, which may itself be too wide."], "caution": "Some of these results are doubtful; see the notes after them.", "structure": {"cell": {"a": 4.911, "b": 7.858, "c": 7.591, "alpha": 74.18, "beta": 77.26, "gamma": 66.36}, "sites": [["Cs", "2i", 0.386, 0.3235, 0.2908], ["Pd", "1a", 0, 0, 0], ["S", "2i", 0.4155, 0.2274, 0.8034], ["O", "2i", 0.2154, 0.1783, 0.9767], ["O", "2i", 0.2662, 0.4216, 0.7069], ["O", "2i", 0.3202, 0.7687, 0.1261], ["O", "2i", 0.5097, 0.089, 0.6878]], "relaxed_in": "r²SCAN", "starting_structure": "a guess, made by putting other elements into another crystal's structure, and relaxing or resizing it with learned potentials"}, "values": {"electron_mass_mₑ": 9.4, "electron_masses_by_direction_mₑ": {"along a": 3.2, "at 10° from [01−1]": "over 50", "at 6° from [1−1−1]": "over 50"}, "electron_density_of_states_mass_mₑ": 14, "effective_density_of_conduction_states_at_300_K_per_cm3": 1.4e+21, "conduction_bottom_at": "zone-boundary point k = (0.5, 0, 0)", "distance_to_the_next_conduction_band_eV": 3.48, "hole_mass_mₑ": 10, "hole_masses_by_direction_mₑ": {"along a": 3.6, "at 11° from the normal to the ac plane": "over 50", "normal to the ab plane": "over 50"}, "hole_density_of_states_mass_mₑ": 13, "effective_density_of_valence_states_at_300_K_per_cm3": 1.2e+21, "valence_top_at": "zone-boundary point k = (0.5, 0, 0)", "distance_to_the_next_valence_band_eV": 0.04}, "ground_state": {"method": "r²SCAN", "program": "dft", "energy_above_hull_meV_per_atom": 0, "magnetic_order": "none"}, "notes_on_the_results": {"notes": ["Electrons, whose edge lies at the zone-boundary point k = (0.5, 0, 0): 3.20 mₑ along a, 200 at 10° from [01−1] and 1300 at 6° from [1−1−1], with a harmonic mean of 9.41. Their density-of-states mass, with all bands and valleys, is 14.4 mₑ. At the edge's own wavevector, the next band lies 4.31 eV higher. Among the states within 0.1 eV of the edge, that vertical distance falls to about 3.48 eV.", "Holes, whose edge lies at the zone-boundary point k = (0.5, 0, 0): 3.58 mₑ along a, 60 at 11° from the normal to the ac plane and 630 normal to the ab plane, with a harmonic mean of 10.1. Their density-of-states mass, with all bands and valleys, is 13.4 mₑ. At the edge's own wavevector, the next band lies 0.09 eV lower. Among the states within 0.1 eV of the edge, that vertical distance falls to about 0.04 eV.", "The gap of these bands, 2.21 eV, is well under HSE06's with spin–orbit coupling, 3.78, so their edges may be other states than the real ones, or have other shapes.", "The remaining notes are on the crystal's structure and ground state.", "The crystal's relaxation moved far from the starting structure."], "on_the_method": {"known_error": "We have no test on bands as narrow as its electrons' and holes', whose masses depend strongly on the functional, and whose real carriers often hop as small polarons."}}, "run_times": {"this_property": ["r²SCAN single point with band energies, 4 runs (13 atoms, 40 k-points): from 6 s (bands at 121 k-points) to 11 s (bands at 303 k-points) on 16 vCPUs (AMD EPYC), summing to 36 s.", "BoltzTraP2, band interpolation and Boltzmann transport (13 atoms, 4 bands, 392 irreducible k-points): 3 s on 4 vCPUs (Intel Xeon).", "Together these used 9.8 vCPU-minutes."]}}